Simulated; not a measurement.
{"material": "Pnma NiGe(101) on I4/mcm AgAuF₄(112)", "family": "metals on semiconductors and insulators", "design": {"substrate": "AgAuF4", "film": "NiGe", "fit": 1}, "method": "One abrupt interface between two stoichiometric slabs in vacuum, at 0 K, with the film strained to the substrate. Indices are on the axes of each space group's standard setting. Each crystal was relaxed beforehand in r²SCAN+rVV10 in VASP. The learned potential PET-MAD ranked its faces and endings, and with D3 chose the arrangement, and but for magnetic metals and some other magnets set the film's thinning and inner displacements and each slab's far face, which DFT holds as they are. r²SCAN+rVV10 in our DFT code (PAW, 480 eV, dipole correction) relaxed up to 6 Å on each side of the interface, and the same atoms of each slab alone, for up to three pairs of endings. The values are those of the pair with the highest work of separation less the cost of its two cuts, which is the potential's less what the bare slabs gain in DFT. Band edges are those of the unstrained bulk crystals in HSE06, plus any spin–orbit shift from r²SCAN in VASP, lined up by the atoms' potentials in each slab's middle, and followed to the interface along any field there.", "check_against_measurements": {"summary": "The barriers were compared with published measurements on 249 pairs, whatever face was measured and with a pair's two barriers related by its measured gap, and were 0.45 eV off for electrons and 0.53 for holes (root mean square), with the largest misses on wide gaps. Their differences between two substrates under one metal beat predicting none, though for electrons only narrowly without the gaps of over 5 eV, but those between two metals on one substrate didn't: they were 0.44 eV off against 0.38, though 70% of those measured at 0.2 eV or more had the right sign. The works were compared with those of 62 pairs, mostly from liquid drops on ceramics or glass and then raised by 28% (the median by which the solid metals' calculated surface energies exceed their liquids' measured surface tensions), and were 0.76 J/m² too high on average, most of all on nitrides, SiC and diamond, and their differences were worse than predicting none (1.04 against 0.54 J/m²). The dipole is unchecked. Where two metals' barriers were calculated to differ by 0.65 eV or more, the measured difference was typically a third of that, so a ranking of metals is the calculation's, and may not hold in real contacts. The 25 electron barriers that were calculated at 0.6 eV or less, with 1.5 eV or more for holes, were 0.5 eV too low on average. About a fifth of the library was added after this comparison: most of its magnets, ordered alloys and semimetals, every crystal of over 24 atoms, and those with Pr, Nd or a noble gas. Eleven electron barriers with those metals, seven of them Cr's, were then 0.77 eV off, or 0.43 without Cr on BN, which was 2.2 eV too low. Three more were stopped unfinished.", "properties": {"electron barrier": {"bar": "missed, with an error in a change of substrate of 0.63 eV, against a bar of 0.40 and 1.31 for predicting no change", "least_change_taken_as_resolved": "0.65 eV"}, "hole barrier": {"bar": "missed, with an error in a change of substrate of 0.80 eV, against a bar of 0.40 and 1.71 for predicting no change", "least_change_taken_as_resolved": "0.8 eV"}}, "failed": {"a barrier's change between two metals on one substrate": "an error of 0.44 eV, against a bar of 0.40 and 0.38 for predicting no change", "work of separation": "an error in a change of 1.04 J/m², against a bar of 0.45 and 0.54 for predicting no change"}}, "known_limit": "Against measurements of liquid metals on crystals with a gap, this method's works of separation did worse than predicting no change. They are those of ideal, clean faces, and can be many times the measured ones, above all on diamond, SiC and nitrides. Our DFT code often warns that a k-mesh, which is shifted off Γ, lacks the crystal's symmetry. For 107 bulk crystals with that warning, the HSE06 gaps were within 0.1 eV of VASP's. Its effect on the slabs is untested.", "warnings": ["Nothing tests how far the two crystals would react in time, or whether this interface could be grown. Other faces, endings or oxygen contents can give very different values."], "caution": "Some of these results are doubtful; see the notes after them.", "substrate": {"formula": "AgAuF4", "space_group": "I4/mcm", "lattice_lengths_A": [5.623, 5.623, 10.803], "face": "(112)", "cells_in_the_ending": 1, "outer_planes_before_relaxing": "F, F₂ at 1.1 Å, Ag₂Au₂F at 1.9 Å, F at 2.2 Å", "on_the_relaxed_bare_face": "each element's outermost atom lies at a depth of 0.0 Å for F, 1.9 Å for Au and 2.0 Å for Ag", "hse06_gap_eV": 2.3, "r2scan_rvv10_gap_without_spin_orbit_coupling_eV": 1.03, "spin_orbit_coupling_included": true, "bare_ionisation_energy_eV": 8.18, "bare_electron_affinity_eV": 5.88}, "film": {"formula": "NiGe", "space_group": "Pnma", "lattice_lengths_A": [5.315, 3.426, 5.777], "face": "(101)", "cells_in_the_ending": 1, "outer_planes_before_relaxing": "Ge, Ni₂Ge at 0.8 Å, Ni₂Ge at 2.3 Å", "on_the_relaxed_bare_face": "each element's outermost atom lies at a depth of 0.0 Å for Ge and 0.8 Å for Ni", "note": "The lattice lengths are the unstrained crystal's, and the bare levels the strained film's.", "bare_work_function_eV": 4.95}, "fit": "2 cells of NiGe(101) on 1 of AgAuF₄(112), with [010] along [11-1], in 53.3 Å² and 132 atoms; the film is strained by +1.3% and −2.1% in the plane and +1.0% along its normal", "values": {"electron_barrier_eV": 0.69, "hole_barrier_eV": 1.61, "work_of_separation_J_per_m2": 2.16, "shortest_distance_across_A": 1.8, "interface_dipole_eV": -1.61}, "standard_errors": {}, "definitions": {"electron_barrier_eV": "The substrate's conduction edge less the Fermi level.", "hole_barrier_eV": "The Fermi level less the substrate's valence edge.", "work_of_separation_J_per_m2": "The energy to part the interface into two relaxed slabs, with the film still strained.", "shortest_distance_across_A": "The shortest distance between an atom of the substrate and one of the film.", "interface_dipole_eV": "How far joining raises the film's levels against the substrate's, from where a common vacuum level puts them."}, "search": ["the learned potential PET-MAD, with D3's dispersion, relaxed 32 placings of 2 pairs of endings, and has a work of separation of 2.28 J/m² for this one", "AgAuF₄ ends, before relaxing and in one cell of its face, in F, F₂ at 1.1 Å, Ag₂Au₂F at 1.9 Å, F at 2.2 Å", "NiGe ends, before relaxing and in one cell of its face, in Ge, Ni₂Ge at 0.8 Å, Ni₂Ge at 2.3 Å"], "other_endings": ["in the same DFT with NiGe ending in Ni₂Ge, Ge at 0.8 Å, Ge at 1.6 Å, Ni₂Ge at 2.4 Å, which ranks 0.44 J/m² behind: electron barrier 1.08 eV, hole barrier 1.22 eV, dipole −2.22 eV and work of separation 1.82 J/m², with a bare work function of 4.74 eV for NiGe and Ge–F nearest across (its joined cell's furthest atom, of F, moved 2.87 Å; less sure, for a rearranged joined cell and the start of a reaction or of mixing)"], "bonding": "shortest distance across 1.80 Å (Ge–F, the film's atom first); contacts within 1.17 times their covalent radii and 0.7 Å of both atoms' shortest: Ge–F 9.4 per nm² at 1.80–1.86 Å, Ni–F 1.9 per nm² at 2.07 Å, Ge–Au 1.9 per nm² at 2.39 Å, Ni–Au 1.9 per nm² at 2.51 Å", "structure": {"cell_A": [[6.707, 0.0, 0.0], [0.0, 7.952, 0.0], [0.0, 0.0, 48.0]], "symbols": "F F F F Ag Ag Au Au F F F F F F F F Ag Ag Au Au F F F F F F F F Ag Ag Au Au F F F F F F F F Ag Ag Au Au F F F F F F F F Ag Ag Au Au F F F F F F F F Ag Ag Au Au F F F F F F F F Ag Ag Au Au F F F F Ge Ge Ni Ni Ni Ni Ge Ge Ge Ge Ni Ni Ni Ni Ge Ge Ge Ge Ni Ni Ni Ni Ge Ge Ge Ge Ni Ni Ni Ni Ge Ge Ge Ge Ni Ni Ni Ni Ge Ge Ge Ge Ni Ni Ni Ni Ge Ge", "substrate_atoms": 84, "positions_from_the_learned_potential_A": [[4.98, 5.96, 6.59], [5.98, 0.62, 7.81], [5.98, 3.35, 7.81], [2.75, 5.97, 8.14], [1.36, 4.03, 8.59], [1.36, 7.9, 8.59], [4.68, 5.96, 8.46], [4.8, 1.99, 8.49], [6.6, 5.96, 8.81], [3.58, 3.35, 9.17], [3.57, 0.63, 9.18], [0.77, 1.99, 9.86], [4.39, 5.97, 10.42], [1.54, 4.58, 10.98], [1.54, 7.34, 10.98], [5.23, 1.99, 11.45], [3.81, 7.95, 11.72], [3.8, 3.98, 11.72], [0.45, 1.99, 11.79], [0.43, 5.96, 11.79], [2.38, 1.98, 12.08], [6.04, 7.35, 12.61], [6.04, 4.57, 12.61], [3.1, 5.96, 13.05], [0.16, 1.99, 13.73], [3.92, 0.6, 14.17], [3.92, 3.38, 14.17], [0.87, 5.96, 14.69], [6.16, 3.98, 14.99], [6.16, 0.0, 14.99], [2.81, 5.96, 14.99], [2.81, 1.99, 14.99], [4.75, 5.96, 15.29], [1.69, 3.38, 15.81], [1.69, 0.6, 15.81], [5.45, 1.99, 16.25], [2.52, 5.96, 16.93], [6.28, 4.57, 17.37], [6.28, 7.35, 17.37], [3.23, 1.99, 17.89], [1.81, 0.0, 18.19], [1.81, 3.98, 18.19], [5.16, 1.99, 18.19], [5.16, 5.96, 18.19], [0.4, 1.99, 18.49], [4.05, 7.35, 19.01], [4.05, 4.57, 19.01], [1.1, 5.96, 19.45], [4.87, 1.99, 20.13], [1.93, 0.6, 20.57], [1.93, 3.38, 20.57], [5.58, 5.96, 21.09], [4.17, 3.98, 21.39], [4.17, 0.0, 21.39], [0.81, 5.96, 21.39], [0.81, 1.99, 21.39], [2.75, 5.96, 21.69], [6.41, 3.38, 22.21], [6.41, 0.6, 22.21], [3.46, 1.99, 22.65], [0.52, 5.96, 23.33], [4.22, 4.56, 23.82], [4.18, 7.31, 23.71], [1.24, 1.99, 24.39], [6.43, 7.94, 24.5], [6.49, 3.98, 24.78], [3.19, 1.99, 24.6], [3.15, 5.96, 24.66], [5.13, 1.97, 24.83], [2.14, 7.42, 25.48], [2.16, 4.58, 25.63], [6.57, 6.11, 25.96], [2.87, 1.97, 26.54], [5.5, 0.79, 27.9], [6.47, 3.44, 27.16], [3.0, 6.36, 28.05], [1.84, 3.79, 27.89], [0.83, 0.81, 26.92], [4.84, 6.23, 26.96], [6.37, 2.3, 29.11], [0.61, 7.0, 28.77], [3.67, 3.68, 29.32], [3.19, 0.55, 29.7], [4.87, 6.45, 29.73], [5.31, 6.07, 41.41], [5.31, 1.51, 40.86], [0.28, 7.75, 40.68], [5.31, 3.84, 40.52], [0.28, 2.16, 39.2], [5.31, 6.21, 39.07], [0.28, 4.51, 39.05], [0.28, 7.8, 38.38], [5.31, 1.92, 37.52], [5.31, 5.19, 36.86], [0.28, 3.5, 36.76], [5.31, 7.52, 36.71], [0.28, 5.81, 35.25], [5.3, 1.85, 35.19], [0.29, 0.19, 35.08], [0.29, 3.45, 34.42], [5.31, 5.55, 33.59], [5.25, 0.83, 32.95], [0.32, 7.14, 32.89], [5.34, 3.18, 32.75], [0.18, 1.39, 31.42], [5.62, 5.44, 31.37], [0.33, 3.69, 30.92], [0.29, 7.27, 30.52], [1.95, 6.07, 41.41], [1.96, 1.51, 40.86], [3.64, 7.75, 40.68], [1.96, 3.84, 40.52], [3.63, 2.16, 39.2], [1.96, 6.21, 39.07], [3.64, 4.51, 39.05], [3.64, 7.8, 38.38], [1.96, 1.92, 37.52], [1.96, 5.19, 36.86], [3.64, 3.5, 36.76], [1.96, 7.52, 36.71], [3.64, 5.79, 35.24], [1.97, 1.87, 35.18], [3.63, 0.16, 35.07], [3.64, 3.44, 34.42], [1.96, 5.53, 33.6], [2.0, 0.91, 32.85], [3.59, 7.1, 32.84], [1.94, 3.21, 32.7], [3.73, 1.58, 31.41], [1.81, 5.51, 31.3], [3.68, 3.95, 31.15], [3.04, 6.71, 29.85]], "relaxed_positions_A": [[4.98, 5.96, 6.59], [5.98, 0.62, 7.81], [5.98, 3.35, 7.81], [2.75, 5.97, 8.14], [1.36, 4.03, 8.59], [1.36, 7.9, 8.59], [4.68, 5.96, 8.46], [4.8, 1.99, 8.49], [6.6, 5.96, 8.81], [3.58, 3.35, 9.17], [3.57, 0.63, 9.18], [0.77, 1.99, 9.86], [4.39, 5.97, 10.42], [1.54, 4.58, 10.98], [1.54, 7.34, 10.98], [5.23, 1.99, 11.45], [3.81, 7.95, 11.72], [3.8, 3.98, 11.72], [0.45, 1.99, 11.79], [0.43, 5.96, 11.79], [2.38, 1.98, 12.08], [6.04, 7.35, 12.61], [6.04, 4.57, 12.61], [3.1, 5.96, 13.05], [0.16, 1.99, 13.73], [3.92, 0.6, 14.17], [3.92, 3.38, 14.17], [0.87, 5.96, 14.69], [6.16, 3.98, 14.99], [6.16, 0.0, 14.99], [2.81, 5.96, 14.99], [2.81, 1.99, 14.99], [4.75, 5.96, 15.29], [1.69, 3.38, 15.81], [1.69, 0.6, 15.81], [5.45, 1.99, 16.25], [2.52, 5.96, 16.93], [6.28, 4.57, 17.37], [6.28, 7.35, 17.37], [3.23, 1.99, 17.89], [1.81, 0.0, 18.19], [1.81, 3.98, 18.19], [5.16, 1.99, 18.19], [5.16, 5.96, 18.19], [0.4, 1.99, 18.49], [4.05, 7.35, 19.01], [4.05, 4.57, 19.01], [1.1, 5.96, 19.45], [4.87, 1.99, 20.13], [1.93, 0.6, 20.57], [1.93, 3.38, 20.57], [5.58, 5.96, 21.09], [4.17, 3.98, 21.39], [4.17, 0.0, 21.39], [0.81, 5.96, 21.39], [0.81, 1.99, 21.39], [2.75, 5.96, 21.69], [6.41, 3.38, 22.21], [6.41, 0.6, 22.21], [3.46, 1.99, 22.65], [0.52, 5.96, 23.33], [4.27, 4.56, 23.8], [4.23, 7.32, 23.69], [1.26, 2.0, 24.36], [6.43, 7.94, 24.54], [6.49, 3.98, 24.78], [3.2, 1.98, 24.59], [3.17, 5.95, 24.61], [5.13, 1.95, 24.82], [2.11, 7.4, 25.38], [2.14, 4.57, 25.54], [6.61, 6.09, 26.01], [2.88, 1.97, 26.53], [5.5, 0.8, 27.76], [6.53, 3.36, 27.08], [3.03, 6.4, 27.99], [1.83, 3.86, 27.89], [0.89, 0.8, 26.94], [4.87, 6.22, 26.96], [6.35, 2.23, 29.1], [0.58, 7.0, 28.76], [3.72, 3.83, 29.24], [3.15, 0.53, 29.65], [4.85, 6.5, 29.74], [5.3, 6.04, 41.42], [5.31, 1.49, 40.86], [0.28, 7.72, 40.68], [5.31, 3.82, 40.52], [0.28, 2.13, 39.2], [5.31, 6.19, 39.08], [0.28, 4.48, 39.05], [0.28, 7.77, 38.38], [5.31, 1.9, 37.53], [5.31, 5.16, 36.86], [0.28, 3.48, 36.76], [5.31, 7.49, 36.71], [0.28, 5.81, 35.24], [5.31, 1.86, 35.2], [0.29, 0.19, 35.07], [0.3, 3.45, 34.4], [5.3, 5.55, 33.56], [5.25, 0.84, 32.93], [0.29, 7.14, 32.88], [5.36, 3.19, 32.73], [0.19, 1.4, 31.41], [5.64, 5.42, 31.33], [0.36, 3.67, 30.85], [0.32, 7.28, 30.52], [1.95, 6.04, 41.42], [1.96, 1.49, 40.86], [3.63, 7.72, 40.68], [1.96, 3.82, 40.52], [3.63, 2.13, 39.2], [1.96, 6.19, 39.08], [3.63, 4.48, 39.05], [3.63, 7.77, 38.38], [1.96, 1.9, 37.53], [1.96, 5.16, 36.86], [3.63, 3.48, 36.76], [1.96, 7.49, 36.71], [3.64, 5.8, 35.24], [1.97, 1.87, 35.21], [3.63, 0.17, 35.07], [3.64, 3.44, 34.39], [1.95, 5.53, 33.57], [1.98, 0.9, 32.85], [3.59, 7.12, 32.86], [1.94, 3.22, 32.67], [3.69, 1.58, 31.44], [1.81, 5.52, 31.27], [3.7, 3.9, 31.1], [3.04, 6.7, 29.79]], "largest_force_eV_per_A": 0.065}, "notes_on_the_results": {"warnings": ["The joined cell has rearranged, moving an atom of Ag in AgAuF₄ by 1.7 Å, and another search could end elsewhere.", "The crystals have begun to react or mix, and the values include that. These atoms have lost at least half of their shortest bonds to their own crystal, and are bonded to the other: 1 Au of AgAuF₄ (from F to Ge), 4 F of AgAuF₄ (from Au to Ge) and 1 Ge of NiGe (from Ni to F)."]}, "run_times": ["structure search with the learned potential PET-MAD and D3 (132 atoms): 598 s on 16 vCPUs (AMD EPYC).", "r²SCAN+rVV10 potentials and edges of a bulk crystal in our DFT code (12 atoms): 5 s on 16 vCPUs (AMD EPYC).", "HSE06 band edges of a bulk crystal in our DFT code (12 atoms): 8 s on 16 vCPUs (AMD EPYC).", "r²SCAN+rVV10 relaxation of a slab in our DFT code, 5 runs (48 to 132 atoms): 98 to 847 s each on 16 vCPUs (AMD EPYC).", "r²SCAN+rVV10 single point of a slab in our DFT code, 5 runs (48 to 132 atoms): 64 to 753 s each on 16 vCPUs (AMD EPYC, Intel Xeon)."]}